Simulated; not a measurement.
{"material": "Fm-3m ScSb(100) on Pbca ZnAs(001)", "family": "metals on semiconductors and insulators", "design": {"substrate": "ZnAs", "film": "ScSb", "fit": 1}, "method": "One abrupt interface between two stoichiometric slabs in vacuum, at 0 K, with the film strained to the substrate. Indices are on the axes of each space group's standard setting. Each crystal was relaxed beforehand in r²SCAN+rVV10 in VASP. The learned potential PET-MAD ranked its faces and endings, and with D3 chose the arrangement, and but for magnetic metals and some other magnets set the film's thinning and inner displacements and each slab's far face, which DFT holds as they are. r²SCAN+rVV10 in our DFT code (PAW, 480 eV, dipole correction) relaxed up to 6 Å on each side of the interface, and the same atoms of each slab alone, for up to three pairs of endings. The values are those of the pair with the highest work of separation less the cost of its two cuts, which is the potential's less what the bare slabs gain in DFT. Band edges are those of the unstrained bulk crystals in HSE06, plus any spin–orbit shift, lined up by the atoms' potentials in each slab's middle, and followed to the interface along any field there. The spin–orbit shifts of ZnAs are from r²SCAN in VASP.", "check_against_measurements": {"summary": "The barriers were compared with published measurements on 249 pairs, whatever face was measured and with a pair's two barriers related by its measured gap, and were 0.45 eV off for electrons and 0.53 for holes (root mean square), with the largest misses on wide gaps. Their differences between two substrates under one metal beat predicting none, though for electrons only narrowly without the gaps of over 5 eV, but those between two metals on one substrate didn't: they were 0.44 eV off against 0.38, though 70% of those measured at 0.2 eV or more had the right sign. The works were compared with those of 62 pairs, mostly from liquid drops on ceramics or glass and then raised by 28% (the median by which the solid metals' calculated surface energies exceed their liquids' measured surface tensions), and were 0.76 J/m² too high on average, most of all on nitrides, SiC and diamond, and their differences were worse than predicting none (1.04 against 0.54 J/m²). The dipole is unchecked. Where two metals' barriers were calculated to differ by 0.65 eV or more, the measured difference was typically a third of that, so a ranking of metals is the calculation's, and may not hold in real contacts. The 25 electron barriers that were calculated at 0.6 eV or less, with 1.5 eV or more for holes, were 0.5 eV too low on average. About a fifth of the library was added after this comparison: most of its magnets, ordered alloys and semimetals, every crystal of over 24 atoms, and those with Pr, Nd or a noble gas. Eleven electron barriers with those metals, seven of them Cr's, were then 0.77 eV off, or 0.43 without Cr on BN, which was 2.2 eV too low. Three more were stopped unfinished.", "properties": {"electron barrier": {"bar": "missed, with an error in a change of substrate of 0.63 eV, against a bar of 0.40 and 1.31 for predicting no change", "least_change_taken_as_resolved": "0.65 eV"}, "hole barrier": {"bar": "missed, with an error in a change of substrate of 0.80 eV, against a bar of 0.40 and 1.71 for predicting no change", "least_change_taken_as_resolved": "0.8 eV"}}, "failed": {"a barrier's change between two metals on one substrate": "an error of 0.44 eV, against a bar of 0.40 and 0.38 for predicting no change", "work of separation": "an error in a change of 1.04 J/m², against a bar of 0.45 and 0.54 for predicting no change"}}, "known_limit": "Against measurements of liquid metals on crystals with a gap, this method's works of separation did worse than predicting no change. They are those of ideal, clean faces, and can be many times the measured ones, above all on diamond, SiC and nitrides.", "warnings": ["Nothing tests how far the two crystals would react in time, or whether this interface could be grown. Other faces, endings or oxygen contents can give very different values."], "caution": "Some of these results are doubtful; see the notes after them.", "substrate": {"formula": "ZnAs", "space_group": "Pbca", "lattice_lengths_A": [5.661, 7.215, 7.531], "face": "(001)", "cells_in_the_ending": 1, "outer_planes_before_relaxing": "Zn₂As₂, Zn₂As₂ at 1.9 Å", "on_the_relaxed_bare_face": "each element's outermost atom lies at a depth of 0.0 Å for As and 0.6 Å for Zn", "hse06_gap_eV": 0.91, "r2scan_rvv10_gap_without_spin_orbit_coupling_eV": 0.78, "spin_orbit_coupling_included": true, "bare_ionisation_energy_eV": 4.84, "bare_electron_affinity_eV": 3.93}, "film": {"formula": "ScSb", "space_group": "Fm-3m", "lattice_lengths_A": [5.872, 5.872, 5.872], "face": "(100)", "cells_in_the_ending": 1, "outer_planes_before_relaxing": "ScSb, ScSb at 2.9 Å", "on_the_relaxed_bare_face": "each element's outermost atom lies at a depth of 0.0 Å for Sb and 0.3 Å for Sc", "note": "The lattice lengths are the unstrained crystal's, and the bare levels the strained film's.", "bare_work_function_eV": 4.3}, "fit": "7 cells of ScSb(100) on 3 of ZnAs(001), with [013] along [110], in 122.5 Å² and 200 atoms; the film is strained by +3.6% and −2.0% in the plane and −0.1% along its normal", "values": {"electron_barrier_eV": 0.51, "hole_barrier_eV": 0.4, "work_of_separation_J_per_m2": 0.65, "shortest_distance_across_A": 2.63, "interface_dipole_eV": -0.14}, "standard_errors": {}, "definitions": {"electron_barrier_eV": "The substrate's conduction edge less the Fermi level.", "hole_barrier_eV": "The Fermi level less the substrate's valence edge.", "work_of_separation_J_per_m2": "The energy to part the interface into two relaxed slabs, with the film still strained.", "shortest_distance_across_A": "The shortest distance between an atom of the substrate and one of the film.", "interface_dipole_eV": "How far joining raises the film's levels against the substrate's, from where a common vacuum level puts them."}, "search": ["the learned potential PET-MAD, with D3's dispersion, relaxed 32 placings, and has a work of separation of 0.84 J/m² for this one", "ZnAs ends, before relaxing and in one cell of its face, in Zn₂As₂, Zn₂As₂ at 1.9 Å", "ScSb ends, before relaxing and in one cell of its face, in ScSb, ScSb at 2.9 Å"], "other_endings": [], "bonding": "shortest distance across 2.63 Å (Sb–Zn, the film's atom first); contacts within 1.17 times their covalent radii and 0.7 Å of both atoms' shortest: Sb–Zn 4.1 per nm² at 2.63–2.89 Å, Sb–As 0.8 per nm² at 2.72 Å, Sc–As 4.1 per nm² at 2.82–3.25 Å, Sc–Zn 4.9 per nm² at 2.84–3.18 Å", "structure": {"cell_A": [[5.661, 7.215, 0.0], [-11.322, 7.215, 0.0], [0.0, 0.0, 46.08]], "symbols": "Zn Zn As As As As Zn Zn Zn Zn As As As As Zn Zn Zn Zn As As As As Zn Zn Zn Zn As As As As Zn Zn Zn Zn As As As As Zn Zn Zn Zn As As As As Zn Zn Zn Zn As As As As Zn Zn Zn Zn As As As As Zn Zn Zn Zn As As As As Zn Zn Zn Zn As As As As Zn Zn Zn Zn As As As As Zn Zn Zn Zn As As As As Zn Zn Zn Zn As As As As Zn Zn Zn Zn As As As As Zn Zn Zn Zn As As As As Zn Zn Zn Zn As As As As Zn Zn Zn Zn As As As As Zn Zn Zn Zn As As As As Zn Zn Sc Sb Sc Sb Sc Sb Sc Sb Sc Sb Sc Sb Sc Sb Sc Sb Sc Sb Sc Sb Sc Sb Sc Sb Sc Sb Sc Sb Sc Sb Sc Sb Sc Sb Sc Sb Sc Sb Sc Sb Sc Sb Sc Sb Sc Sb Sc Sb Sc Sb Sc Sb Sc Sb Sc Sb", "substrate_atoms": 144, "positions_from_the_learned_potential_A": [[-8.43, 6.19, 7.6], [-5.73, 9.8, 7.6], [-2.06, 11.21, 7.05], [-0.77, 7.61, 7.05], [-3.58, 10.28, 8.71], [-4.92, 13.88, 8.71], [-2.36, 8.22, 9.01], [-6.15, 4.62, 9.01], [-5.39, 8.08, 10.69], [-3.11, 11.69, 10.69], [-0.8, 10.3, 10.95], [-7.69, 6.69, 10.96], [-4.88, 11.36, 12.47], [-3.61, 7.75, 12.47], [-5.88, 6.38, 12.71], [-2.61, 9.99, 12.71], [-8.71, 6.38, 14.46], [-5.44, 9.99, 14.46], [-2.05, 11.36, 14.7], [-0.78, 7.75, 14.7], [-3.61, 10.29, 16.23], [-4.88, 13.9, 16.23], [-2.61, 8.05, 16.47], [-5.88, 4.44, 16.47], [-5.44, 8.05, 18.23], [-3.05, 11.66, 18.23], [-0.78, 10.29, 18.47], [-7.71, 6.68, 18.47], [-4.88, 11.36, 20.0], [-3.61, 7.75, 20.0], [-5.88, 6.38, 20.24], [-2.61, 9.99, 20.24], [-8.71, 6.38, 21.99], [-5.44, 9.99, 21.99], [-2.05, 11.36, 22.23], [-0.78, 7.75, 22.23], [-3.63, 10.27, 23.7], [-10.54, 6.76, 23.79], [-2.63, 8.05, 24.0], [-5.88, 4.45, 23.96], [-5.58, 8.09, 25.64], [-3.0, 11.73, 25.55], [-0.85, 10.17, 25.89], [-7.7, 6.71, 25.9], [-4.52, 11.44, 27.4], [-3.99, 7.65, 27.44], [-5.96, 6.08, 27.51], [-2.67, 9.72, 27.53], [2.89, 6.19, 7.6], [-0.07, 2.58, 7.6], [-7.72, 11.21, 7.05], [-6.43, 7.61, 7.05], [2.08, 3.06, 8.71], [0.74, 6.67, 8.71], [-8.02, 8.22, 9.01], [-6.15, 11.83, 9.01], [0.28, 0.87, 10.69], [2.55, 4.47, 10.69], [-6.46, 10.3, 10.95], [3.63, 6.69, 10.96], [0.78, 4.14, 12.47], [-9.27, 7.75, 12.47], [-5.88, 13.59, 12.71], [-8.27, 9.99, 12.71], [2.61, 6.38, 14.46], [0.22, 2.77, 14.46], [-7.71, 11.36, 14.7], [-6.44, 7.75, 14.7], [2.05, 3.07, 16.23], [0.78, 6.68, 16.23], [-8.27, 8.05, 16.47], [-5.88, 11.66, 16.47], [0.22, 0.84, 18.23], [2.61, 4.44, 18.23], [-6.44, 10.29, 18.47], [3.61, 6.68, 18.47], [0.78, 4.14, 20.0], [-9.27, 7.75, 20.0], [-5.88, 13.59, 20.24], [-8.27, 9.99, 20.24], [2.61, 6.38, 21.99], [0.22, 2.77, 21.99], [-7.71, 11.36, 22.23], [-6.44, 7.75, 22.23], [2.08, 3.16, 23.86], [0.79, 6.63, 23.72], [-8.28, 8.13, 23.91], [-5.85, 11.72, 23.97], [0.31, 1.06, 25.74], [2.78, 4.45, 25.92], [-6.28, 10.39, 26.07], [3.72, 6.72, 26.1], [0.8, 4.54, 27.57], [-9.2, 7.84, 27.41], [-5.62, 13.61, 27.62], [-7.89, 9.83, 27.88], [-2.77, 6.19, 7.6], [-0.07, 9.8, 7.6], [-2.06, 4.0, 7.05], [4.89, 7.61, 7.05], [-3.58, 3.06, 8.71], [-4.92, 6.67, 8.71], [3.31, 8.22, 9.01], [-0.49, 4.62, 9.01], [0.28, 8.08, 10.69], [-3.11, 4.47, 10.69], [-0.8, 3.09, 10.95], [-2.03, 6.69, 10.96], [-4.88, 4.14, 12.47], [2.05, 7.75, 12.47], [-0.22, 6.38, 12.71], [-2.61, 2.77, 12.71], [-3.05, 6.38, 14.46], [0.22, 9.99, 14.46], [-2.05, 4.14, 14.7], [-0.78, 0.53, 14.7], [-3.61, 3.07, 16.23], [-4.88, 6.68, 16.23], [3.05, 8.05, 16.47], [-0.22, 4.44, 16.47], [0.22, 8.05, 18.23], [-3.05, 4.44, 18.23], [-0.78, 3.07, 18.47], [-2.05, 6.68, 18.47], [-4.88, 4.14, 20.0], [2.05, 7.75, 20.0], [-0.22, 6.38, 20.24], [-2.61, 2.77, 20.24], [-3.05, 6.38, 21.99], [0.22, 9.99, 21.99], [-2.05, 4.14, 22.23], [-0.78, 0.53, 22.23], [-3.61, 3.06, 23.74], [-4.89, 6.68, 23.73], [3.04, 8.04, 24.02], [-0.22, 4.43, 24.01], [0.13, 8.01, 25.57], [-3.16, 4.41, 25.72], [-0.72, 3.24, 26.16], [-2.29, 6.64, 26.02], [-4.95, 3.9, 27.47], [2.05, 7.94, 27.38], [-0.51, 6.76, 27.73], [-2.61, 2.91, 27.7], [-2.09, 8.46, 38.74], [0.34, 10.01, 39.03], [0.34, 10.0, 36.01], [-2.09, 8.46, 35.92], [-2.06, 8.47, 32.94], [0.33, 10.05, 33.03], [0.39, 10.15, 30.11], [-1.87, 8.42, 29.9], [-6.13, 9.5, 38.74], [-3.71, 11.04, 39.03], [-3.7, 11.04, 36.01], [-6.13, 9.49, 35.92], [-6.14, 9.47, 32.98], [-3.68, 11.01, 33.01], [-3.83, 11.12, 30.12], [-6.16, 9.44, 29.98], [1.14, 3.31, 38.74], [3.57, 4.85, 39.03], [3.57, 4.85, 36.01], [1.15, 3.31, 35.92], [1.14, 3.3, 33.04], [3.53, 4.85, 33.13], [3.58, 4.74, 30.36], [1.13, 3.18, 29.91], [-2.9, 4.34, 38.74], [-0.47, 5.88, 39.03], [-0.47, 5.88, 36.01], [-2.9, 4.34, 35.92], [-2.89, 4.33, 32.98], [-0.46, 5.89, 33.13], [-0.38, 5.76, 30.35], [-2.76, 4.33, 29.98], [-6.94, 5.37, 38.74], [-4.51, 6.92, 39.03], [-4.51, 6.91, 36.01], [-6.94, 5.37, 35.92], [-6.94, 5.42, 32.96], [-4.48, 6.92, 33.0], [-4.43, 6.94, 30.1], [-6.99, 5.41, 29.96], [-5.33, 13.62, 38.74], [-8.56, 7.95, 39.03], [-8.56, 7.94, 36.01], [-5.32, 13.61, 35.92], [-5.31, 13.57, 33.07], [-8.59, 7.96, 33.05], [-8.59, 7.84, 30.13], [-5.48, 13.65, 30.22], [1.95, 7.43, 38.74], [-1.28, 1.76, 39.03], [-1.28, 1.76, 36.01], [1.96, 7.43, 35.92], [1.92, 7.49, 33.05], [-1.28, 1.75, 33.12], [-1.34, 1.73, 30.34], [1.99, 7.29, 29.98]], "relaxed_positions_A": [[-8.43, 6.19, 7.6], [-5.73, 9.8, 7.6], [-2.06, 11.21, 7.05], [-0.77, 7.61, 7.05], [-3.58, 10.28, 8.71], [-4.92, 13.88, 8.71], [-2.36, 8.22, 9.01], [-6.15, 4.62, 9.01], [-5.39, 8.08, 10.69], [-3.11, 11.69, 10.69], [-0.8, 10.3, 10.95], [-7.69, 6.69, 10.96], [-4.88, 11.36, 12.47], [-3.61, 7.75, 12.47], [-5.88, 6.38, 12.71], [-2.61, 9.99, 12.71], [-8.71, 6.38, 14.46], [-5.44, 9.99, 14.46], [-2.05, 11.36, 14.7], [-0.78, 7.75, 14.7], [-3.61, 10.29, 16.23], [-4.88, 13.9, 16.23], [-2.61, 8.05, 16.47], [-5.88, 4.44, 16.47], [-5.44, 8.05, 18.23], [-3.05, 11.66, 18.23], [-0.78, 10.29, 18.47], [-7.71, 6.68, 18.47], [-4.88, 11.36, 20.0], [-3.61, 7.75, 20.0], [-5.88, 6.38, 20.24], [-2.61, 9.99, 20.24], [-8.71, 6.38, 21.99], [-5.44, 9.99, 21.99], [-2.05, 11.36, 22.23], [-0.78, 7.75, 22.23], [-3.62, 10.26, 23.7], [-10.54, 6.73, 23.79], [-2.63, 8.05, 24.01], [-5.88, 4.43, 23.99], [-5.62, 8.06, 25.67], [-3.0, 11.66, 25.61], [-0.83, 10.14, 25.91], [-7.73, 6.67, 25.94], [-4.56, 11.38, 27.44], [-4.0, 7.65, 27.44], [-5.97, 6.07, 27.57], [-2.63, 9.71, 27.62], [2.89, 6.19, 7.6], [-0.07, 2.58, 7.6], [-7.72, 11.21, 7.05], [-6.43, 7.61, 7.05], [2.08, 3.06, 8.71], [0.74, 6.67, 8.71], [-8.02, 8.22, 9.01], [-6.15, 11.83, 9.01], [0.28, 0.87, 10.69], [2.55, 4.47, 10.69], [-6.46, 10.3, 10.95], [3.63, 6.69, 10.96], [0.78, 4.14, 12.47], [-9.27, 7.75, 12.47], [-5.88, 13.59, 12.71], [-8.27, 9.99, 12.71], [2.61, 6.38, 14.46], [0.22, 2.77, 14.46], [-7.71, 11.36, 14.7], [-6.44, 7.75, 14.7], [2.05, 3.07, 16.23], [0.78, 6.68, 16.23], [-8.27, 8.05, 16.47], [-5.88, 11.66, 16.47], [0.22, 0.84, 18.23], [2.61, 4.44, 18.23], [-6.44, 10.29, 18.47], [3.61, 6.68, 18.47], [0.78, 4.14, 20.0], [-9.27, 7.75, 20.0], [-5.88, 13.59, 20.24], [-8.27, 9.99, 20.24], [2.61, 6.38, 21.99], [0.22, 2.77, 21.99], [-7.71, 11.36, 22.23], [-6.44, 7.75, 22.23], [2.08, 3.12, 23.83], [0.78, 6.62, 23.73], [-8.27, 8.09, 23.96], [-5.86, 11.69, 24.04], [0.31, 1.05, 25.77], [2.72, 4.55, 25.81], [-6.34, 10.36, 26.13], [3.78, 6.76, 26.09], [0.85, 4.68, 27.44], [-9.21, 7.85, 27.44], [-5.58, 13.6, 27.65], [-8.13, 9.98, 27.93], [-2.77, 6.19, 7.6], [-0.07, 9.8, 7.6], [-2.06, 4.0, 7.05], [4.89, 7.61, 7.05], [-3.58, 3.06, 8.71], [-4.92, 6.67, 8.71], [3.31, 8.22, 9.01], [-0.49, 4.62, 9.01], [0.28, 8.08, 10.69], [-3.11, 4.47, 10.69], [-0.8, 3.09, 10.95], [-2.03, 6.69, 10.96], [-4.88, 4.14, 12.47], [2.05, 7.75, 12.47], [-0.22, 6.38, 12.71], [-2.61, 2.77, 12.71], [-3.05, 6.38, 14.46], [0.22, 9.99, 14.46], [-2.05, 4.14, 14.7], [-0.78, 0.53, 14.7], [-3.61, 3.07, 16.23], [-4.88, 6.68, 16.23], [3.05, 8.05, 16.47], [-0.22, 4.44, 16.47], [0.22, 8.05, 18.23], [-3.05, 4.44, 18.23], [-0.78, 3.07, 18.47], [-2.05, 6.68, 18.47], [-4.88, 4.14, 20.0], [2.05, 7.75, 20.0], [-0.22, 6.38, 20.24], [-2.61, 2.77, 20.24], [-3.05, 6.38, 21.99], [0.22, 9.99, 21.99], [-2.05, 4.14, 22.23], [-0.78, 0.53, 22.23], [-3.6, 3.05, 23.74], [-4.9, 6.67, 23.74], [3.07, 8.04, 24.04], [-0.24, 4.42, 24.03], [0.24, 7.99, 25.64], [-3.1, 4.38, 25.74], [-0.67, 3.26, 26.18], [-2.32, 6.65, 26.02], [-4.92, 3.89, 27.47], [2.14, 7.95, 27.42], [-0.54, 6.72, 27.73], [-2.54, 2.93, 27.78], [-2.08, 8.43, 38.82], [0.35, 9.97, 39.11], [0.35, 9.97, 36.09], [-2.08, 8.43, 36.0], [-2.05, 8.43, 33.02], [0.35, 10.0, 33.09], [0.38, 10.11, 30.14], [-1.88, 8.37, 29.96], [-6.13, 9.46, 38.82], [-3.7, 11.01, 39.11], [-3.7, 11.0, 36.09], [-6.12, 9.46, 36.0], [-6.14, 9.44, 33.06], [-3.69, 10.98, 33.09], [-3.84, 11.07, 30.18], [-6.21, 9.42, 30.03], [1.15, 3.28, 38.82], [3.58, 4.82, 39.11], [3.58, 4.82, 36.09], [1.15, 3.27, 36.0], [1.17, 3.22, 33.15], [3.56, 4.81, 33.2], [3.52, 4.69, 30.42], [1.14, 3.08, 30.21], [-2.89, 4.31, 38.82], [-0.46, 5.85, 39.11], [-0.46, 5.85, 36.09], [-2.89, 4.3, 36.0], [-2.89, 4.3, 33.08], [-0.45, 5.85, 33.16], [-0.29, 5.6, 30.34], [-2.78, 4.31, 30.07], [-6.94, 5.34, 38.82], [-4.51, 6.88, 39.11], [-4.51, 6.88, 36.09], [-6.93, 5.33, 36.0], [-6.93, 5.35, 33.05], [-4.48, 6.89, 33.06], [-4.46, 6.94, 30.13], [-7.0, 5.39, 30.02], [-5.32, 13.59, 38.82], [-8.55, 7.91, 39.11], [-8.55, 7.91, 36.09], [-5.32, 13.58, 36.0], [-5.31, 13.56, 33.15], [-8.55, 7.87, 33.16], [-8.65, 7.84, 30.23], [-5.5, 13.57, 30.28], [1.96, 7.4, 38.82], [-1.27, 1.73, 39.11], [-1.27, 1.73, 36.09], [1.96, 7.4, 36.0], [1.93, 7.43, 33.15], [-1.29, 1.72, 33.2], [-1.32, 1.69, 30.41], [1.99, 7.27, 30.05]], "largest_force_eV_per_A": 0.054}, "notes_on_the_results": {"warnings": ["The comparison with measurements had no search of the whole zone, and took every spin–orbit shift from r²SCAN, so it doesn't test how the edges of ZnAs are found here."]}, "run_times": ["structure search with the learned potential PET-MAD and D3 (200 atoms): 215 s on 16 vCPUs (AMD EPYC).", "r²SCAN+rVV10 potentials and edges of a bulk crystal in our DFT code (16 atoms): 7 s on 16 vCPUs (AMD EPYC).", "HSE06 band edges of a bulk crystal in our DFT code (16 atoms): 13 s on 16 vCPUs (AMD EPYC).", "r²SCAN+rVV10 relaxation of a slab in our DFT code, 3 runs (56 to 200 atoms): 60 to 1,533 s each on 16 vCPUs (Intel Xeon).", "r²SCAN+rVV10 single point of a slab in our DFT code (200 atoms): 315 s on 60 vCPUs (Intel Xeon).", "r²SCAN+rVV10 single point of a slab in our DFT code, 2 runs (56 to 144 atoms): 143 to 641 s each on 16 vCPUs (Intel Xeon).", "HSE06 band edges of ZnAs, at listed points and over the zone, in our DFT code (16 atoms): 15 s on 16 vCPUs (AMD EPYC)."]}